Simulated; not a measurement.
{"property": "how strain changes a point defect's energies", "host": "α-quartz", "formula": "SiO2", "defect": "Al on a site of Si paired with N on a site of O", "symbol": "Al_Si–N_O", "method": "Plane-wave PAW DFT, in a supercell of 144 sites with one k-point away from Γ, Gaussian smearing of 0.01 eV and no symmetry, at 0 K and without vibrations, dispersion or spin–orbit coupling. Each charge starts from its own lowest site, structure and spin, which a search of many sites, rebonded shapes and random moves had found in r²SCAN and HSE06, without strain and with an older build. HSE06 relaxed the atoms to 0.005 eV/Å without strain, and to 0.01 at each strain of the series. DD-r²SCAN and r²SCAN each moved the atoms again, without strain. Each method has its own lattice and elastic constants, and its cutoff's middle is 510 eV in HSE06, 570 eV in DD-r²SCAN and 570 eV in r²SCAN. DD-r²SCAN is a dielectric-dependent global hybrid on r²SCAN, whose 41.7% of exact exchange is the inverse of r²SCAN's optical permittivity. G₀W₀ gives only the slope of the host's gap, on r²SCAN's orbitals and lattice and among 4×4×2 k-points, and warned that its gap or screening isn't converged. Each relaxed cell was searched for lower electronic states, with an open shell's net spin held. A strained one starts from the unstrained structure and magnetic order, so another form may come lower under strain. Dipoles come from the stress less the perfect supercell's, averaged over the defect's own symmetry. Charged formation energies have Kumagai and Oba's correction, with r²SCAN's static permittivity and its slope in the strain. Their dipoles take the band edge's own slope, in place of the program's estimated offset.", "known_error": "Against measurements, and as a share of their mean size, HSE06 missed the volumes of 12 dopants in Si, Ge, GaAs and diamond by 20% on average, the pressure shifts of 16 levels in Si, Ge, GaAs and InP by 19%, and the traceless dipoles of 6 defects in Si and diamond by 26%, with every clear sign right. Most of those levels' shifts are largely the band's own. No other host was checked, and so no oxide or nitride.", "definitions": "Strain and stress are positive in tension. The conventional cell's a lies along x and its b in the plane of x and y, and tensors are listed as xx, yy, zz, yz, xz and xy. The elastic dipole is minus the formation energy's slope in the strain, with the atoms' chemical potentials fixed. The relaxation volume is that energy's slope in the pressure, where 1 Å³ is 6.24 meV/GPa. It's the crystal's change of volume at a fixed number of sites. An atom's listed neighbours are only its nearest, and may leave out bonds that are over about a tenth longer. A charged defect's values depend on where its electrons go, and have the Fermi level tied to the valence band's top unless they name the conduction band. Where a strain splits either edge, dipoles and slopes take its mean, while the series takes the highest valence state and the lowest conduction one. Under biaxial strain the crystal is a film on the named plane with a free face, and under uniaxial stress a bar along the named direction with free sides, both by linear elasticity. Slopes are for the printed orientation under each equivalent plane or direction. The series takes at each sign the one that lowers the energy most, as if the defect could turn. Each charge is oriented and turned by itself, so the difference of two charges' printed slopes needn't be a level's. The values hold only for the printed form and its copies under the host's symmetry. Any form on an unlike site or along an unlike bond wasn't strained, though it can lie close in energy and have slopes of the other sign.", "notes": ["In this host relaxation volumes, and the slopes that follow from them, can depend on the supercell's size. In r²SCAN a larger supercell changed 5 of 14 tested states' relaxation volumes in this host by 12 to 26%.", "A charged state's volume from the pressure series' energies is rough in this host. A level that involves a strongly relaxed state can depend on the cell. ", "At the charge -1: In the search this pair lay above its separated parts at every Fermi level, so it isn't bound, and would last only while they can't move.", "By the search it can also take the charge -2 and +2, at which it wasn't strained.", "All the methods share a supercell and k-point that needn't have the host's symmetry. Where an unpaired electron has nearly equal orbitals to choose from, that can pick one or turn the dipole.", "In HSE06 even the far atoms around the charge +1 moved by a mean 0.13 Å, so its dipole probably depends on the supercell."], "host_crystal": {"space_group": "P3_221", "a_b_c_Å": {"HSE06": [4.982, 4.982, 5.467], "DD-r²SCAN": [4.904, 4.904, 5.392], "r²SCAN": [4.919, 4.919, 5.416]}, "volume_per_atom_Å3": {"HSE06": 13.06, "DD-r²SCAN": 12.48, "r²SCAN": 12.61}, "bulk_modulus_GPa": {"HSE06": 32, "DD-r²SCAN": 36, "r²SCAN": 38}, "elastic_constants_in_HSE06_GPa": {"C11": 87, "C12": -3, "C13": 7, "C14": 20, "C24": -20, "C33": 94, "C44": 55, "C56": 20, "C66": 45}, "band_gap_eV": {"HSE06": 7.7, "DD-r²SCAN": 10.63, "r²SCAN": 6.61}, "gap_under_pressure_meV_per_GPa": {"HSE06": 105.0, "DD-r²SCAN": 129.0, "r²SCAN": 93.1, "G₀W₀": 77.2}, "dipole_to_add_per_unit_charge_for_the_conduction_band_in_HSE06_eV": [3.5, 3.5, 3.0, 0.0, 0.0, 0.0]}, "states": [{"charge": 1, "net_spin_μB": 1, "structure_in_HSE06": {"point_group_within_0.04_Å": "1", "in_words": "One N has 1 O at 1.33 Å and 1 Si at 1.82 Å, and lies 0.43 Å from a site of O, which in the perfect crystal has 2 neighbours at a mean 1.61 Å. One Al lies between the sites, with 2 O at 1.67 to 1.69 Å, 1 N at 1.94 Å and 1 O at 1.98 Å. One O lies between the sites, with 1 N at 1.33 Å and 1 Si at 1.75 Å. A site of Si, which in the perfect crystal has 4 neighbours at a mean 1.61 Å, is empty, with 1 N at 1.31 Å and 2 O at 1.95 to 2.03 Å from its middle. A site of O, which in the perfect crystal has 2 neighbours at a mean 1.61 Å, is empty, with 1 Si at 1.57 Å from its middle. The host's other largest moves are O by 0.53 Å, O by 0.48 Å, O by 0.48 Å and O by 0.43 Å. The largest moments, in μB, are 0.58 on N and 0.28 on O.", "nearest_atoms_Å": ["N -0.37 0.86 -0.51", "Al 1.38 0.13 -0.87", "O -0.79 0.07 0.48", "Si -2.19 -0.05 1.50", "O 2.17 0.17 0.60", "O 0.77 -1.30 -1.55", "Si -1.31 1.81 -1.75", "O 2.72 0.61 -2.24", "O 2.63 -1.91 -3.17", "O 4.17 -0.15 -4.41"]}, "Bader_charges_and_volumes_in_HSE06": "N -0.79 e and 14.7 Å³; Al +2.56 e and 3.9 Å³; O -0.87 e and 15.1 Å³; the perfect host's O -1.68 e and 18.2 Å³; the perfect host's Si +3.35 e and 2.7 Å³", "elastic_dipole_eV": {"HSE06": [5.5, -4.2, -8.9, 12.3, 9.1, -6.7], "DD-r²SCAN": [6.2, -3.7, -7.8, 12.5, 9.0, -6.0], "r²SCAN": [6.3, -2.8, -6.7, 11.8, 8.4, -5.4]}, "relaxation_volume_Å3": {"HSE06": -10.6, "DD-r²SCAN": -5.8, "r²SCAN": -2.3}, "relaxation_volume_with_the_Fermi_level_at_the_conduction_band_Å3": {"HSE06": 6.2, "DD-r²SCAN": 14.9, "r²SCAN": 12.6}, "slopes_of_the_formation_energy": {"meV_per_%_of_biaxial_strain": {"(0 0 1)": {"HSE06": -26, "DD-r²SCAN": -38, "r²SCAN": -51}}, "meV_per_%_of_strain_under_uniaxial_stress": {"[1 0 0]": {"HSE06": -17, "DD-r²SCAN": -21, "r²SCAN": -33}, "[1 1 0]": {"HSE06": 80, "DD-r²SCAN": 78, "r²SCAN": 65}, "[0 1 0]": {"HSE06": -100, "DD-r²SCAN": -105, "r²SCAN": -96}}}}, {"charge": 0, "net_spin_μB": 2, "structure_in_HSE06": {"point_group_within_0.04_Å": "1", "in_words": "One Al has 3 O at 1.69 to 1.70 Å and 1 N at 1.94 Å, and lies 0.35 Å from a site of Si, which in the perfect crystal has 4 neighbours at a mean 1.61 Å. One N has 1 Si at 1.77 Å and 1 Al at 1.94 Å, and lies on a site of O, which in the perfect crystal has 2 neighbours at a mean 1.61 Å. The largest moments, in μB, are 1.62 on N and 0.10 on Si.", "nearest_atoms_Å": ["Al 0.66 0.28 -0.67", "N -0.71 -0.24 0.61", "O 2.06 0.49 0.24", "O 0.59 -1.02 -1.76", "O -0.12 1.70 -1.19", "Si -2.26 -0.03 1.44"]}, "Bader_charges_and_volumes_in_HSE06": "Al +2.58 e and 3.5 Å³; N -0.90 e and 19.2 Å³", "elastic_dipole_eV": {"HSE06": [5.7, 1.3, 2.9, 0.2, -0.2, -1.9], "DD-r²SCAN": [5.8, 1.2, 2.9, 0.2, -0.3, -2.1], "r²SCAN": [5.7, 1.4, 2.8, 0.3, 0.0, -1.8]}, "relaxation_volume_Å3": {"HSE06": 16.6, "DD-r²SCAN": 14.9, "r²SCAN": 14.1}, "slopes_of_the_formation_energy": {"meV_per_%_of_biaxial_strain": {"(0 0 1)": {"HSE06": -66, "DD-r²SCAN": -66, "r²SCAN": -65}}, "meV_per_%_of_strain_under_uniaxial_stress": {"[1 0 0]": {"HSE06": -54, "DD-r²SCAN": -54, "r²SCAN": -51}, "[1 1 0]": {"HSE06": -3, "DD-r²SCAN": 4, "r²SCAN": 3}, "[0 1 0]": {"HSE06": -37, "DD-r²SCAN": -35, "r²SCAN": -34}}}}, {"charge": -1, "net_spin_μB": 1, "structure_in_HSE06": {"point_group_within_0.04_Å": "1", "in_words": "One Al has 3 O at 1.73 Å and 1 N at 1.83 Å, and lies on a site of Si, which in the perfect crystal has 4 neighbours at a mean 1.61 Å. One N has 1 Si at 1.68 Å and 1 Al at 1.83 Å, and lies 0.26 Å from a site of O, which in the perfect crystal has 2 neighbours at a mean 1.61 Å. The largest moments, in μB, are 0.78 on N.", "nearest_atoms_Å": ["Al 0.50 0.34 -0.71", "N -0.55 -0.29 0.65", "Si -2.11 0.02 1.18", "O -0.10 1.81 -1.39", "O 0.53 -0.89 -1.93", "O 2.08 0.61 -0.06"]}, "Bader_charges_and_volumes_in_HSE06": "Al +2.57 e and 3.5 Å³; N -1.62 e and 21.6 Å³", "elastic_dipole_eV": {"HSE06": [4.6, 1.3, 1.6, 0.6, -0.5, -1.2], "DD-r²SCAN": [5.0, 1.5, 1.8, 0.5, -0.8, -1.2], "r²SCAN": [4.9, 1.6, 1.8, 0.3, -0.6, -1.0]}, "relaxation_volume_Å3": {"HSE06": 12.9, "DD-r²SCAN": 12.6, "r²SCAN": 12.1}, "relaxation_volume_with_the_Fermi_level_at_the_conduction_band_Å3": {"HSE06": -3.9, "DD-r²SCAN": -8.1, "r²SCAN": -2.9}, "slopes_of_the_formation_energy": {"meV_per_%_of_biaxial_strain": {"(0 0 1)": {"HSE06": -57, "DD-r²SCAN": -62, "r²SCAN": -61}}, "meV_per_%_of_strain_under_uniaxial_stress": {"[1 0 0]": {"HSE06": -42, "DD-r²SCAN": -44, "r²SCAN": -44}, "[1 1 0]": {"HSE06": -11, "DD-r²SCAN": -8, "r²SCAN": -8}, "[0 1 0]": {"HSE06": -29, "DD-r²SCAN": -27, "r²SCAN": -25}}}}], "levels": [{"transition": "(+1/0)", "notes": ["These charges' lowest forms are different centres, on unlike sites, along unlike axes or with their parts exchanged. So this level and its shifts hold only if the defect can move from one to the other."], "above_the_valence_band_eV": {"HSE06": 1.37, "DD-r²SCAN": 2.75, "r²SCAN": 0.47}, "growth_of_its_distance_from_the_valence_band_meV_per_GPa": {"HSE06": 170, "DD-r²SCAN": 129, "r²SCAN": 102}, "growth_of_its_distance_from_the_conduction_band_meV_per_GPa": {"HSE06": -65, "DD-r²SCAN": 0, "r²SCAN": -9}}, {"transition": "(0/-1)", "above_the_valence_band_eV": {"HSE06": 3.12, "DD-r²SCAN": 4.93, "r²SCAN": 2.24}, "growth_of_its_distance_from_the_valence_band_meV_per_GPa": {"HSE06": -23, "DD-r²SCAN": -14, "r²SCAN": -13}, "growth_of_its_distance_from_the_conduction_band_meV_per_GPa": {"HSE06": 128, "DD-r²SCAN": 143, "r²SCAN": 106}}], "agreement_of_the_methods": "Each of the defect's volumes and slopes has 3 methods. Of the 20 that aren't close to zero, they differ on the sign of 1 (the shift of (+1/0) from the conduction band), and their range is a median 23% of the largest size. They agree on the order of the charges' volumes.", "series_in_HSE06": {"hydrostatic_pressure": {"volume_change_%": [-1.5, 0.0, 1.5], "pressure_GPa": [0.52, 0.0, -0.45], "band_gap_eV": [7.754, 7.702, 7.649], "charge_+1": {"change_in_formation_energy_meV": [-28, 0, 40], "the_same_at_the_conduction_band_meV": [23, 0, -13], "mean_distance_from_N_to_its_1_nearest_O_Å": [1.331, 1.332, 1.334], "mean_distance_from_Al_to_its_2_nearest_O_Å": [1.679, 1.679, 1.679]}, "charge_0": {"change_in_formation_energy_meV": [49, 0, -48], "mean_distance_from_Al_to_its_3_nearest_O_Å": [1.696, 1.696, 1.696], "mean_distance_from_N_to_its_1_nearest_Si_Å": [1.772, 1.773, 1.775]}, "charge_-1": {"change_in_formation_energy_meV": [40, 0, -41], "mean_distance_from_Al_to_its_3_nearest_O_Å": [1.731, 1.732, 1.732], "mean_distance_from_N_to_its_1_nearest_Si_Å": [1.675, 1.675, 1.675]}, "(+1/0)_between_different_centres_above_the_valence_band_eV": [1.445, 1.368, 1.279], "(0/-1)_above_the_valence_band_eV": [3.108, 3.118, 3.125]}, "biaxial_strain_on_(0 0 1)": {"strain_%": [-2.0, -1.0, 0.0, 1.0, 2.0], "stress_GPa": [-1.82, -0.88, 0.0, 0.78, 1.53], "volume_change_per_unit_strain": 1.85, "band_gap_eV": [7.834, 7.768, 7.702, 7.633, 7.55], "rise_of_the_valence_top_beyond_its_mean_slope_meV": [-1, -1, 0, 4, 21], "charge_+1": {"change_in_formation_energy_meV": [59, 27, 0, -19, -16], "the_same_at_the_conduction_band_meV": [191, 93, 0, -88, -168], "mean_distance_from_N_to_its_1_nearest_O_Å": [1.33, 1.331, 1.332, 1.334, 1.335], "mean_distance_from_Al_to_its_2_nearest_O_Å": [1.68, 1.68, 1.679, 1.678, 1.678]}, "charge_0": {"change_in_formation_energy_meV": [126, 64, 0, -65, -129], "mean_distance_from_Al_to_its_3_nearest_O_Å": [1.694, 1.695, 1.696, 1.697, 1.697], "mean_distance_from_N_to_its_1_nearest_Si_Å": [1.77, 1.772, 1.773, 1.775, 1.777]}, "charge_-1": {"change_in_formation_energy_meV": [115, 57, 0, -59, -130], "mean_distance_from_Al_to_its_3_nearest_O_Å": [1.729, 1.731, 1.732, 1.732, 1.733], "mean_distance_from_N_to_its_1_nearest_Si_Å": [1.675, 1.675, 1.675, 1.675, 1.673]}, "(+1/0)_between_different_centres_above_the_valence_band_eV": [1.435, 1.405, 1.368, 1.322, 1.255], "(0/-1)_above_the_valence_band_eV": [3.106, 3.111, 3.118, 3.123, 3.117]}, "uniaxial_stress_along_[1 0 0]_unless_another_is_named": {"strain_%": [-1.0, 0.0, 1.0], "stress_GPa": [-0.8, 0.0, 0.8], "volume_change_per_unit_strain": 0.89, "band_gap_eV": [7.733, 7.702, 7.657], "rise_of_the_valence_top_beyond_its_mean_slope_meV": [0, 0, 13], "charge_+1": {"direction": ["[1 1 0]", null, "[0 1 0]"], "change_in_formation_energy_meV": [-74, 0, -87], "the_same_at_the_conduction_band_meV": [-43, 0, -132], "mean_distance_from_N_to_its_1_nearest_O_Å": [1.332, 1.332, 1.333], "mean_distance_from_Al_to_its_2_nearest_O_Å": [1.68, 1.679, 1.679]}, "charge_0": {"direction": ["[1 1 0]", null, "[1 0 0]"], "change_in_formation_energy_meV": [2, 0, -55], "mean_distance_from_Al_to_its_3_nearest_O_Å": [1.696, 1.696, 1.697], "mean_distance_from_N_to_its_1_nearest_Si_Å": [1.774, 1.773, 1.776]}, "charge_-1": {"direction": ["[1 1 0]", null, "[1 0 0]"], "change_in_formation_energy_meV": [11, 0, -56], "mean_distance_from_Al_to_its_3_nearest_O_Å": [1.732, 1.732, 1.732], "mean_distance_from_N_to_its_1_nearest_Si_Å": [1.675, 1.675, 1.675]}, "(+1/0)_between_different_centres_above_the_valence_band_eV": [1.443, 1.368, 1.4], "(0/-1)_above_the_valence_band_eV": [3.127, 3.118, 3.117]}}, "run_times": ["HSE06 relaxation and search for lower states of the perfect supercell, in the DFT code (144 atoms): 24 s on one H200.", "HSE06 relaxation and search for lower states, in the DFT code, 3 runs (144 atoms): 25 to 30 s each on one H100.", "HSE06 relaxations and searches for lower states under strain of the perfect supercell, in the DFT code, 2 runs (144 atoms): 36 to 37 s each on one H100.", "HSE06 relaxations and searches for lower states under strain of the perfect supercell, in the DFT code, 3 runs (144 atoms): 38 to 68 s each on one H200.", "HSE06 relaxations and searches for lower states under strain, in the DFT code, 3 runs (144 atoms): 136 to 189 s each on one H100.", "DD-r²SCAN relaxation and search for lower states of the perfect supercell, in the DFT code (144 atoms): 47 s on one H200.", "DD-r²SCAN relaxation and search for lower states, in the DFT code, 3 runs (144 atoms): 34 to 45 s each on one H100.", "r²SCAN relaxation and search for lower states of the perfect supercell, in the DFT code (144 atoms): 97 s on 8 vCPUs (AMD EPYC).", "r²SCAN relaxation and search for lower states, in the DFT code, 3 runs (144 atoms): 168 to 287 s each on 8 vCPUs (AMD EPYC 9755)."]}